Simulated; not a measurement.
{"formula": "Ba2Al2O5", "space_group": "Imma", "property": "Pockels effect", "method": {"name": "the symmetry of the structure as r²SCAN relaxed it, within 0.03 Å", "program": "dft", "known_error": "It is exact for that structure, but the relaxation can lose a weak distortion, and can't find one that the starting structure's symmetry forbids."}, "notes": ["The remaining notes are on the crystal's structure and ground state.", "The gap in r²SCAN is typically 20 to 30% too narrow, by our tests."], "values": {"largest_r_pm_per_V": 0.0, "largest_n3r_pm_per_V": 0.0, "largest_n3r_over_the_permittivity_along_the_field_pm_per_V": 0.0}, "structure": {"cell": {"a": 5.687, "b": 14.811, "c": 5.812}, "sites": [["Ba", "8h", 0, 0.1184, 0.5072], ["Al", "4a", 0, 0, 0], ["Al", "4e", 0, 0.25, 0.0748], ["O", "4c", 0.25, 0.25, 0.25], ["O", "8g", 0.25, 0.0063, 0.25], ["O", "8h", 0, 0.1399, 0.9576]], "relaxed_in": "r²SCAN", "starting_structure": "a guess, made by putting other elements into a known structure and scaling its cell"}, "ground_state": {"method": "r²SCAN", "program": "dft", "energy_above_hull_meV_per_atom": 141, "magnetic_order": "none"}, "notes_on_the_results": {"notes": ["It is zero, since the crystal has an inversion centre.", "The remaining notes are on the crystal's structure and ground state.", "The crystal's relaxation began in space group Ima2 with 18 atoms in the primitive cell, and ended within 0.03 Å of the higher symmetry of space group Imma."]}}